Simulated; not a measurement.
{"formula": "Y4Al", "space_group": "I4/m", "property": "Bader charges", "method": {"name": "r²SCAN, with Bader's analysis of the density", "program": "our DFT code", "known_error": "In our tests on over 100 crystals, our DFT code's and VASP's mean charges of an element differed by 0.01 e in the median, and by about 0.3 e at most, in perchlorates, where our DFT code's match a calculation with all the electrons."}, "notes": ["A Bader charge is not an oxidation state: in a salt it's usually smaller, and in an alloy it also counts how the atoms share the space.", "Our own script averages the atoms' charges, and gives any maximum of the density on a bond between two like atoms of a non-metal or metalloid to those atoms.", "Electrons between the atoms, as in an electride, count as an atom's unless the density has a maximum there.", "The remaining notes are on the crystal's structure and ground state.", "r²SCAN can give a metal moments that are too large, or that the real one lacks, and can choose the wrong order."], "caution": "The crystal's structure or ground state is in some doubt; see the notes after the results.", "values": {"mean_charges_e": {"Y": 0.58, "Al": -2.3}, "mean_basin_volumes_Å3": {"Y": 27.7, "Al": 38.8}}, "structure": {"cell": {"a": 9.018, "c": 3.68}, "sites": [["Y", "8h", 0.233, 0.4183, 0], ["Al", "2a", 0, 0, 0]], "relaxed_in": "r²SCAN", "starting_structure": "a guess, made by putting other elements into a known structure and scaling its cell"}, "ground_state": {"method": "r²SCAN", "program": "our DFT code", "energy_above_hull_meV_per_atom": 36, "magnetic_order": "antiferromagnetic"}, "notes_on_the_results": {"notes": ["The remaining notes are on the crystal's structure and ground state.", "The crystal's relaxation moved far from the starting structure."]}, "run_times": {"this_property": ["Our DFT code, r²SCAN single point with Bader charges, 2 runs (10 atoms, 324 k-points, spin-polarised): 41 s to 2.3 min each on 16 vCPUs (Intel Xeon)."]}}